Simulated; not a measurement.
{"series": "Adsorption of water and the alcohols, ROH, on Co(0001), with a full layer of H in fcc hollows", "what_changes": "the group R", "about": "These values are gathered from the members' own records, and the series may have further members that aren't given here. A pair of members is compared in the methods that have both. The methods disagree on it if two put it in opposite orders, each by more than any stated margin, and it's otherwise too close to tell if one is within that margin. Signs are counted likewise. A percentage is null where the mean size is within the margin. Agreement between methods doesn't show that they're right.", "quantities": [{"quantity": "adsorption energy, in eV", "methods_and_checks": ["Plane-wave PAW DFT, with one adsorbate in a periodic slab's cell. A learned potential proposed the poses, r²SCAN+rVV10 relaxed the best, and the other functionals took its lowest structure, which they relaxed again on metals and left as it was elsewhere, so another form may be lower in them. Each value is for the lowest structure found in which the adsorbate stays whole, counted from the clean slab and the free adsorbate, and is negative for binding. A member that reacted in every start, or in effect in its lowest structure, is missing. Reactions weren't searched for and no barrier was calculated, so a member with no remark on a lower product may be only metastable too. Members can also differ in their cell, as each one's coverage shows, and unlike surfaces in their slab's thickness and in how fully they're ended."], "members": [{"member": "H2O", "note": "1.2 per nm²; no bond to the surface; its class is unchecked against measurements", "r²SCAN+rVV10": -0.16, "rev-vdW-DF2": -0.12, "vdW-DF2": -0.13}, {"member": "MeOH", "note": "1.2 per nm²; no bond to the surface; its class is unchecked against measurements", "r²SCAN+rVV10": -0.27, "rev-vdW-DF2": -0.22, "vdW-DF2": -0.23}, {"member": "EtOH", "note": "1.2 per nm²; no bond to the surface; its class is unchecked against measurements", "r²SCAN+rVV10": -0.34, "rev-vdW-DF2": -0.29, "vdW-DF2": -0.29}, {"member": "iPrOH", "note": "1.2 per nm²; no bond to the surface; its class is unchecked against measurements", "r²SCAN+rVV10": -0.38, "rev-vdW-DF2": -0.33, "vdW-DF2": -0.32}, {"member": "BuOH", "note": "1.2 per nm²; no bond to the surface; its class is unchecked against measurements", "r²SCAN+rVV10": -0.51, "rev-vdW-DF2": -0.45, "vdW-DF2": -0.43}], "agreement": {"margin": 0.05, "rev-vdW-DF2 against r²SCAN+rVV10": {"on_each_member's_sign": {"agree": 5, "disagree": 0}, "on_each_pair's_order": {"agree": 9, "disagree": 0, "too_close_to_tell": 1}, "mean_difference": 0.05, "mean_absolute_difference_as_percent_of_the_mean_size": 15.1, "mean_absolute_difference_in_changes_between_members_as_percent_of_their_mean_size": 4.9}, "vdW-DF2 against r²SCAN+rVV10": {"on_each_member's_sign": {"agree": 5, "disagree": 0}, "on_each_pair's_order": {"agree": 9, "disagree": 0, "too_close_to_tell": 1}, "mean_difference": 0.052, "mean_absolute_difference_as_percent_of_the_mean_size": 15.7, "mean_absolute_difference_in_changes_between_members_as_percent_of_their_mean_size": 14.8}}}]}